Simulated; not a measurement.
{"material": "P6₃/mmc MoSe₂(0001) on R-3m CuGaO₂(11-20)", "family": "junctions of semiconductors and insulators", "design": {"substrate": "CuGaO2", "film": "MoSe2", "fit": 1}, "method": "One abrupt interface between two stoichiometric slabs in vacuum, at 0 K, with the film strained to the substrate. Indices are on the axes of each space group's standard setting. Each crystal was relaxed beforehand in r²SCAN+rVV10 in VASP. The learned potential PET-MAD ranked its faces and endings, and with D3 chose the arrangement, and but for magnetic metals and some other magnets set the film's thinning and inner displacements and each slab's far face, which DFT holds as they are. r²SCAN+rVV10 in our DFT code (PAW, 480 eV, dipole correction) relaxed up to 6 Å on each side of the interface, and the same atoms of each slab alone, for up to three pairs of endings. The values are those of the pair with the highest work of separation less the cost of its two cuts, which is the potential's less what the bare slabs gain in DFT. Band edges are those of the unstrained bulk crystals in HSE06, plus any spin–orbit shift from r²SCAN in VASP, lined up by the atoms' potentials in each slab's middle, and followed to the interface along any field there.", "check_against_measurements": {"summary": "The valence offsets were compared with published measurements on 103 pairs, whatever face was measured, and the conduction offsets on 40, many of them derived from measured gaps. They were 0.91 and 0.93 eV off (root mean square). Half of the valence offsets were within 0.38 eV, but 19 missed by over 1 eV, and the worst by 3.9 eV. Sorted afterwards, those with a face that is said to be made neutral by a partly filled plane, or with a warning of a field, did no better than predicting no change, and those with a gap of over 6 eV were about 1.2 eV off. The work and the dipole are unchecked. About a fifth of the library was added after this comparison: most of its magnets, ordered alloys and semimetals, every crystal of over 24 atoms, and those with Pr, Nd or a noble gas.", "properties": {"valence offset": {"bar": "missed, with a mean error in a change of 0.92 eV, against a bar of 0.35 and 1.76 for predicting no change", "least_change_taken_as_resolved": "0.95 eV"}, "conduction offset": {"bar": "missed, with a mean error in a change of 0.70 eV, against a bar of 0.35 and 1.42 for predicting no change", "least_change_taken_as_resolved": "0.95 eV"}}}, "known_limit": "Our DFT code often warns that a k-mesh, which is shifted off Γ, lacks the crystal's symmetry. For 107 bulk crystals with that warning, the HSE06 gaps were within 0.1 eV of VASP's. Its effect on the slabs is untested.", "warnings": ["Nothing tests how far the two crystals would react in time, or whether this interface could be grown. Other faces, endings or oxygen contents can give very different values."], "substrate": {"formula": "CuGaO2", "space_group": "R-3m", "lattice_lengths_A": [2.96, 2.96, 17.18], "face": "(11-20)", "cells_in_the_ending": 1, "outer_planes_before_relaxing": "CuGaO₂, CuGaO₂ at 1.5 Å, CuGaO₂ at 3.0 Å", "on_the_relaxed_bare_face": "each element's outermost atom lies at a depth of 0.0 Å for O, 0.1 Å for Cu and 0.2 Å for Ga", "hse06_gap_eV": 2.44, "r2scan_rvv10_gap_without_spin_orbit_coupling_eV": 1.27, "spin_orbit_coupling_included": true, "bare_ionisation_energy_eV": 5.54, "bare_electron_affinity_eV": 3.1}, "film": {"formula": "MoSe2", "space_group": "P6_3/mmc", "lattice_lengths_A": [3.31, 3.31, 13.126], "face": "(0001)", "cells_in_the_ending": 1, "outer_planes_before_relaxing": "Se, Mo at 1.7 Å", "on_the_relaxed_bare_face": "each element's outermost atom lies at a depth of 0.0 Å for Se and 1.6 Å for Mo", "note": "The lattice lengths are the unstrained crystal's, and the bare levels the strained film's.", "hse06_gap_eV": 1.4, "r2scan_rvv10_gap_without_spin_orbit_coupling_eV": 1.0, "spin_orbit_coupling_included": true, "bare_ionisation_energy_eV": 5.46, "bare_electron_affinity_eV": 4.06}, "fit": "6 cells of MoSe₂(0001) on 2 of CuGaO₂(11-20), with [1-210] along [2-201], in 58.7 Å² and 192 atoms; the film is strained by +3.3% and −0.1% in the plane and −0.5% along its normal", "values": {"valence_offset_eV": -0.03, "conduction_offset_eV": -1.07, "work_of_separation_J_per_m2": 0.49, "shortest_distance_across_A": 2.84, "interface_dipole_eV": -0.12, "alignment": "between types I and II, as the two valence edges are nearly level"}, "standard_errors": {}, "definitions": {"valence_offset_eV": "The film's valence edge less the substrate's.", "conduction_offset_eV": "The film's conduction edge less the substrate's.", "work_of_separation_J_per_m2": "The energy to part the interface into two relaxed slabs, with the film still strained.", "shortest_distance_across_A": "The shortest distance between an atom of the substrate and one of the film.", "interface_dipole_eV": "How far joining raises the film's levels against the substrate's, from where a common vacuum level puts them."}, "search": ["the learned potential PET-MAD, with D3's dispersion, relaxed 32 placings, and has a work of separation of 0.56 J/m² for this one", "CuGaO₂ ends, before relaxing and in one cell of its face, in CuGaO₂, CuGaO₂ at 1.5 Å, CuGaO₂ at 3.0 Å", "MoSe₂ ends, before relaxing and in one cell of its face, in Se, Mo at 1.7 Å"], "other_endings": [], "bonding": "shortest distance across 2.84 Å (Se–Cu, the film's atom first); contacts within 1.17 times their covalent radii and 0.7 Å of both atoms' shortest: Se–Cu 3.4 per nm² at 2.84–2.92 Å", "structure": {"cell_A": [[-3.418, 5.727, 0.0], [-6.836, -5.727, 0.0], [0.0, 0.0, 60.48]], "symbols": "Cu Ga O O Cu Ga O O Cu Ga O O Cu Ga O O Cu Ga O O Cu Ga O O Cu Ga O O Cu Ga O O Cu Ga O O Cu Ga O O Cu Ga O O Cu Ga O O Cu Ga O O Cu Ga O O Cu Ga O O Cu Ga O O Cu Ga O O Cu Ga O O Cu Ga O O Cu Ga O O Cu Ga O O Cu Ga O O Cu Ga O O Cu Ga O O Cu Ga O O Cu Ga O O Cu Ga O O Cu Ga O O Cu Ga O O Cu Ga O O Se Mo Se Se Mo Se Se Mo Se Se Mo Se Se Mo Se Se Mo Se Se Mo Se Se Mo Se Se Mo Se Se Mo Se Se Mo Se Se Mo Se Se Mo Se Se Mo Se Se Mo Se Se Mo Se Se Mo Se Se Mo Se Se Mo Se Se Mo Se Se Mo Se Se Mo Se Se Mo Se Se Mo Se", "substrate_atoms": 120, "positions_from_the_learned_potential_A": [[-5.13, -0.01, 7.2], [-1.71, 2.86, 7.26], [-3.24, 3.86, 7.06], [-7.02, -3.87, 7.07], [-2.56, -0.0, 8.68], [-4.27, 2.86, 8.43], [-7.63, -1.83, 8.6], [-2.62, 1.83, 8.6], [-5.12, -0.0, 10.04], [-1.71, 2.86, 10.08], [-3.4, 3.87, 10.02], [-6.85, -3.87, 10.02], [-2.56, -0.0, 11.53], [-4.27, 2.86, 11.49], [-7.69, -1.85, 11.53], [-2.57, 1.85, 11.53], [-5.13, 0.0, 12.99], [-8.54, -2.86, 12.99], [-3.42, 3.88, 12.99], [-6.84, -3.88, 12.99], [-2.56, 0.0, 14.47], [-4.27, 2.86, 14.47], [-7.69, -1.85, 14.47], [-2.56, 1.85, 14.47], [-5.13, 0.0, 15.95], [-8.54, -2.86, 15.95], [-3.42, 3.88, 15.95], [-6.84, -3.88, 15.95], [-2.56, 0.0, 17.43], [-4.27, 2.86, 17.43], [-7.69, -1.85, 17.43], [-2.56, 1.85, 17.43], [-5.13, 0.0, 18.91], [-8.54, -2.86, 18.91], [-3.42, 3.88, 18.91], [-6.84, -3.88, 18.91], [-2.56, 0.0, 20.39], [-4.27, 2.86, 20.39], [-7.69, -1.85, 20.39], [-2.56, 1.85, 20.39], [-5.13, 0.0, 21.87], [-8.54, -2.86, 21.87], [-3.42, 3.88, 21.87], [-6.84, -3.88, 21.87], [-2.56, -0.0, 23.33], [-4.27, 2.86, 23.36], [-7.69, -1.85, 23.34], [-2.56, 1.84, 23.32], [-5.12, -0.01, 24.83], [-1.7, 2.85, 24.8], [-3.4, 3.87, 24.81], [-6.84, -3.87, 24.83], [-2.57, -0.01, 26.2], [-4.27, 2.86, 26.37], [-7.65, -1.84, 26.28], [-2.6, 1.83, 26.26], [-5.07, -0.04, 27.65], [-1.74, 2.87, 27.65], [-3.28, 3.89, 27.7], [-7.02, -3.86, 27.77], [-3.42, 5.72, 7.2], [-6.84, 2.86, 7.26], [-4.94, -1.87, 7.06], [-5.31, 1.85, 7.07], [-7.69, -0.0, 8.68], [-5.98, -2.87, 8.43], [-2.5, -1.83, 8.6], [-7.75, 1.83, 8.6], [-10.25, -0.0, 10.04], [-6.84, 2.86, 10.08], [-5.11, -1.86, 10.02], [-5.14, 1.86, 10.02], [-7.69, -0.0, 11.53], [-5.98, -2.86, 11.49], [-2.56, -1.85, 11.53], [-7.69, 1.85, 11.53], [-6.84, -5.73, 12.99], [-3.42, -2.86, 12.99], [-5.13, -1.85, 12.99], [-5.13, 1.85, 12.99], [-7.69, 0.0, 14.47], [-5.98, -2.86, 14.47], [-2.56, -1.85, 14.47], [-7.69, 1.85, 14.47], [-6.84, -5.73, 15.95], [-3.42, -2.86, 15.95], [-5.13, -1.85, 15.95], [-5.13, 1.85, 15.95], [-7.69, 0.0, 17.43], [-5.98, -2.86, 17.43], [-2.56, -1.85, 17.43], [-7.69, 1.85, 17.43], [-6.84, -5.73, 18.91], [-3.42, -2.86, 18.91], [-5.13, -1.85, 18.91], [-5.13, 1.85, 18.91], [-7.69, 0.0, 20.39], [-5.98, -2.86, 20.39], [-2.56, -1.85, 20.39], [-7.69, 1.85, 20.39], [-6.84, -5.73, 21.87], [-3.42, -2.86, 21.87], [-5.13, -1.85, 21.87], [-5.13, 1.85, 21.87], [-7.7, -0.0, 23.34], [-5.98, -2.86, 23.37], [-2.56, -1.85, 23.33], [-7.69, 1.84, 23.33], [-10.24, -0.0, 24.82], [-6.84, 2.86, 24.79], [-5.11, -1.86, 24.83], [-5.14, 1.85, 24.8], [-7.69, -0.01, 26.2], [-5.98, -2.87, 26.43], [-2.52, -1.84, 26.26], [-7.74, 1.82, 26.26], [-0.04, 0.01, 27.67], [-6.8, 2.83, 27.63], [-4.93, -1.89, 27.76], [-5.26, 1.81, 27.69], [-4.07, -2.04, 53.42], [-5.78, -2.98, 51.78], [-4.07, -2.04, 50.15], [-5.77, -2.97, 46.88], [-4.07, -2.03, 45.24], [-5.78, -2.97, 43.6], [-4.08, -2.03, 40.36], [-5.79, -2.97, 38.71], [-4.08, -2.03, 37.07], [-5.84, -2.92, 33.79], [-4.15, -1.96, 32.15], [-5.83, -2.92, 30.53], [-9.2, 0.82, 53.42], [-0.65, -0.12, 51.78], [-9.2, 0.82, 50.15], [-0.65, -0.11, 46.88], [-9.19, 0.83, 45.24], [-0.65, -0.11, 43.6], [-9.21, 0.83, 40.36], [-0.66, -0.11, 38.71], [-9.2, 0.83, 37.07], [-0.72, -0.06, 33.77], [-5.84, -4.84, 32.14], [-0.71, -0.05, 30.49], [-4.07, 3.69, 53.42], [-5.78, 2.74, 51.78], [-4.07, 3.68, 50.15], [-5.77, 2.75, 46.88], [-4.07, 3.7, 45.24], [-5.78, 2.75, 43.6], [-4.08, 3.7, 40.36], [-5.79, 2.75, 38.71], [-4.08, 3.7, 37.07], [-5.84, 2.82, 33.76], [-4.13, 3.76, 32.11], [-5.88, 2.84, 30.5], [-5.78, 0.82, 53.42], [-7.49, -0.12, 51.78], [-5.78, 0.82, 50.15], [-7.48, -0.11, 46.88], [-5.78, 0.83, 45.24], [-7.48, -0.11, 43.6], [-5.79, 0.83, 40.36], [-7.49, -0.11, 38.71], [-5.79, 0.83, 37.07], [-7.54, -0.05, 33.77], [-5.85, 0.9, 32.12], [-7.55, -0.05, 30.49], [-7.49, -2.04, 53.42], [-2.36, 2.74, 51.78], [-7.49, -2.04, 50.15], [-2.36, 2.75, 46.88], [-7.48, -2.03, 45.24], [-2.36, 2.75, 43.6], [-7.5, -2.03, 40.36], [-2.37, 2.75, 38.71], [-7.49, -2.03, 37.07], [-2.43, 2.81, 33.76], [-7.54, -1.97, 32.14], [-2.4, 2.8, 30.5], [-2.36, 0.82, 53.42], [-4.07, -0.12, 51.78], [-2.36, 0.82, 50.15], [-4.07, -0.11, 46.88], [-2.36, 0.83, 45.24], [-4.07, -0.11, 43.6], [-2.37, 0.83, 40.36], [-4.08, -0.11, 38.71], [-2.37, 0.83, 37.07], [-4.14, -0.03, 33.77], [-2.42, 0.89, 32.13], [-4.14, -0.05, 30.5]], "relaxed_positions_A": [[-5.13, -0.01, 7.2], [-1.71, 2.86, 7.26], [-3.24, 3.86, 7.06], [-7.02, -3.87, 7.07], [-2.56, -0.0, 8.68], [-4.27, 2.86, 8.43], [-7.63, -1.83, 8.6], [-2.62, 1.83, 8.6], [-5.12, -0.0, 10.04], [-1.71, 2.86, 10.08], [-3.4, 3.87, 10.02], [-6.85, -3.87, 10.02], [-2.56, -0.0, 11.53], [-4.27, 2.86, 11.49], [-7.69, -1.85, 11.53], [-2.57, 1.85, 11.53], [-5.13, 0.0, 12.99], [-8.54, -2.86, 12.99], [-3.42, 3.88, 12.99], [-6.84, -3.88, 12.99], [-2.56, 0.0, 14.47], [-4.27, 2.86, 14.47], [-7.69, -1.85, 14.47], [-2.56, 1.85, 14.47], [-5.13, 0.0, 15.95], [-8.54, -2.86, 15.95], [-3.42, 3.88, 15.95], [-6.84, -3.88, 15.95], [-2.56, 0.0, 17.43], [-4.27, 2.86, 17.43], [-7.69, -1.85, 17.43], [-2.56, 1.85, 17.43], [-5.13, 0.0, 18.91], [-8.54, -2.86, 18.91], [-3.42, 3.88, 18.91], [-6.84, -3.88, 18.91], [-2.56, 0.0, 20.39], [-4.27, 2.86, 20.39], [-7.69, -1.85, 20.39], [-2.56, 1.85, 20.39], [-5.13, 0.0, 21.87], [-8.54, -2.86, 21.87], [-3.42, 3.88, 21.87], [-6.84, -3.88, 21.87], [-2.56, -0.0, 23.32], [-4.27, 2.86, 23.36], [-7.68, -1.85, 23.34], [-2.56, 1.85, 23.33], [-5.13, -0.01, 24.83], [-1.7, 2.86, 24.79], [-3.4, 3.87, 24.82], [-6.84, -3.87, 24.84], [-2.56, -0.01, 26.2], [-4.27, 2.86, 26.37], [-7.64, -1.83, 26.28], [-2.6, 1.82, 26.27], [-5.08, -0.03, 27.67], [-1.74, 2.87, 27.63], [-3.28, 3.89, 27.72], [-7.02, -3.85, 27.79], [-3.42, 5.72, 7.2], [-6.84, 2.86, 7.26], [-4.94, -1.87, 7.06], [-5.31, 1.85, 7.07], [-7.69, -0.0, 8.68], [-5.98, -2.87, 8.43], [-2.5, -1.83, 8.6], [-7.75, 1.83, 8.6], [-10.25, -0.0, 10.04], [-6.84, 2.86, 10.08], [-5.11, -1.86, 10.02], [-5.14, 1.86, 10.02], [-7.69, -0.0, 11.53], [-5.98, -2.86, 11.49], [-2.56, -1.85, 11.53], [-7.69, 1.85, 11.53], [-6.84, -5.73, 12.99], [-3.42, -2.86, 12.99], [-5.13, -1.85, 12.99], [-5.13, 1.85, 12.99], [-7.69, 0.0, 14.47], [-5.98, -2.86, 14.47], [-2.56, -1.85, 14.47], [-7.69, 1.85, 14.47], [-6.84, -5.73, 15.95], [-3.42, -2.86, 15.95], [-5.13, -1.85, 15.95], [-5.13, 1.85, 15.95], [-7.69, 0.0, 17.43], [-5.98, -2.86, 17.43], [-2.56, -1.85, 17.43], [-7.69, 1.85, 17.43], [-6.84, -5.73, 18.91], [-3.42, -2.86, 18.91], [-5.13, -1.85, 18.91], [-5.13, 1.85, 18.91], [-7.69, 0.0, 20.39], [-5.98, -2.86, 20.39], [-2.56, -1.85, 20.39], [-7.69, 1.85, 20.39], [-6.84, -5.73, 21.87], [-3.42, -2.86, 21.87], [-5.13, -1.85, 21.87], [-5.13, 1.85, 21.87], [-7.69, -0.0, 23.33], [-5.98, -2.87, 23.37], [-2.56, -1.85, 23.33], [-7.69, 1.85, 23.33], [-10.25, -0.0, 24.84], [-6.84, 2.86, 24.78], [-5.12, -1.86, 24.84], [-5.14, 1.85, 24.81], [-7.69, -0.01, 26.2], [-5.98, -2.87, 26.41], [-2.52, -1.84, 26.26], [-7.74, 1.82, 26.27], [-0.04, 0.02, 27.68], [-6.8, 2.83, 27.61], [-4.93, -1.89, 27.78], [-5.26, 1.81, 27.71], [-4.14, -2.0, 53.3], [-5.84, -2.94, 51.66], [-4.14, -2.0, 50.03], [-5.84, -2.93, 46.77], [-4.13, -1.98, 45.13], [-5.84, -2.93, 43.48], [-4.14, -1.98, 40.24], [-5.85, -2.93, 38.6], [-4.14, -1.98, 36.95], [-5.87, -2.9, 33.74], [-4.18, -1.93, 32.11], [-5.86, -2.9, 30.46], [-9.26, 0.87, 53.3], [-0.72, -0.08, 51.66], [-9.26, 0.87, 50.03], [-0.71, -0.06, 46.77], [-9.26, 0.88, 45.13], [-0.71, -0.06, 43.48], [-9.27, 0.88, 40.24], [-0.73, -0.06, 38.6], [-9.27, 0.88, 36.95], [-0.74, -0.04, 33.73], [-5.87, -4.81, 32.09], [-0.73, -0.03, 30.44], [-4.14, 3.73, 53.3], [-5.84, 2.79, 51.66], [-4.14, 3.73, 50.03], [-5.84, 2.8, 46.77], [-4.13, 3.74, 45.13], [-5.84, 2.8, 43.48], [-4.14, 3.74, 40.24], [-5.85, 2.8, 38.6], [-4.14, 3.74, 36.95], [-5.86, 2.84, 33.71], [-4.16, 3.79, 32.06], [-5.91, 2.87, 30.46], [-5.84, 0.87, 53.3], [-7.55, -0.08, 51.66], [-5.85, 0.87, 50.03], [-7.55, -0.06, 46.77], [-5.84, 0.88, 45.13], [-7.55, -0.06, 43.48], [-5.85, 0.88, 40.24], [-7.56, -0.06, 38.6], [-5.85, 0.88, 36.95], [-7.57, -0.02, 33.71], [-5.87, 0.92, 32.07], [-7.58, -0.03, 30.42], [-7.55, -2.0, 53.3], [-2.43, 2.79, 51.66], [-7.55, -2.0, 50.03], [-2.42, 2.8, 46.77], [-7.55, -1.98, 45.13], [-2.42, 2.8, 43.48], [-7.56, -1.98, 40.24], [-2.43, 2.8, 38.6], [-7.56, -1.98, 36.95], [-2.45, 2.84, 33.71], [-7.56, -1.95, 32.08], [-2.42, 2.81, 30.45], [-2.43, 0.87, 53.3], [-4.14, -0.08, 51.66], [-2.43, 0.87, 50.03], [-4.13, -0.06, 46.77], [-2.42, 0.88, 45.13], [-4.13, -0.06, 43.48], [-2.44, 0.88, 40.24], [-4.14, -0.06, 38.6], [-2.43, 0.88, 36.95], [-4.17, -0.01, 33.73], [-2.44, 0.9, 32.09], [-4.16, -0.02, 30.44]], "largest_force_eV_per_A": 0.066}, "run_times": ["structure search with the learned potential PET-MAD and D3 (192 atoms): 300 s on 16 vCPUs (AMD EPYC).", "r²SCAN+rVV10 potentials and edges of a bulk crystal in our DFT code, 2 runs (4 to 6 atoms): 4 to 5 s each on 16 vCPUs (AMD EPYC).", "HSE06 band edges of a bulk crystal in our DFT code, 2 runs (4 to 6 atoms): 9 to 13 s each on 16 vCPUs (AMD EPYC, Intel Xeon).", "r²SCAN+rVV10 relaxation of a slab in our DFT code, 3 runs (72 to 192 atoms): 78 to 1,385 s each on 16 vCPUs (AMD EPYC, Intel Xeon).", "r²SCAN+rVV10 single point of a slab in our DFT code (192 atoms): 827 s on 60 vCPUs (Intel Xeon).", "r²SCAN+rVV10 single point of a slab in our DFT code, 2 runs (72 to 120 atoms): 41 to 125 s each on 16 vCPUs (AMD EPYC)."]}